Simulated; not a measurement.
{"series": "Thermal ALD from Ni(iPr-amd)2 and Si2Cl6 and then H2", "what_changes": "the film or its face", "about": "These values are gathered from the members' own records, and the series may have further members that aren't given here. A pair of members is compared in the methods that have both. The methods disagree on it if two put it in opposite orders, each by more than any stated margin, and it's otherwise too close to tell if one is within that margin. Signs are counted likewise. A percentage is null where the mean size is within the margin. Agreement between methods doesn't show that they're right.", "quantities": [{"quantity": "the lowest temperature at which the precursor by itself goes on depositing its metal, or a carbide, nitride, oxide or phosphide of it, in K", "methods_and_checks": ["Our own mean-field simulations of thermal ALD on one face of the film, every 25 °C from 50 to 650 °C, with rate constants from plane-wave DFT: rev-vdW-DF2's structures and vibrations, and each functional's single points. Doses are 10 Pa of the precursor for 2 s and 100 Pa of each co-reactant for 10 s. optB88-vdW is close kin to rev-vdW-DF2, and RPBE has no dispersion, which can give a molecule a false barrier to landing. The model has only the film's own surface and buries free carbon only where a quantity says so, so it can miss the decomposition that ends a real window. It assumes that by-products never return, so that an uphill cycle can run, that a dose of Si or B limits itself, and that just one layer of a compound film can react in a cycle, and mixes freely. It also assumes that H and a co-reactant's own species don't crowd the precursor's, though in DFT's layers they do. Many windows rest on that, so a note gives rev-vdW-DF2's value with shared crowding where it differs. Each cycle has its own list of steps, whose choice can change a carbon-bearing precursor's growth hundreds of times, and decide whether there is any. A full layer can jam, since a step's products need their whole size in it, which can give a false lack of growth. Growth can be very sensitive to those sizes: making one residue 7% smaller cut one cycle's a hundredfold, and giving fragments that differ only in H their own sizes, in place of one, moved some onsets by over 200 K, in several functionals alike. Growth counts as the film's where it's near its composition, the precursor doesn't go on depositing with its residues, and no one foreign solid stays favoured, with over one atom a nm² of its foreign elements on the face, through all the doses (in unlimited growth, the precursor's) of the last cycle, or of most of the last ones where they swing. One usually is after some dose, so a real film may be impure. Growth doesn't count as self-limited where a longer dose of the precursor, or of a co-reactant with Al or Zn, was found to raise the deposit steeply, to several layers. All four functionals put every checked deposition from a halide, a carbonyl or RuO4 too far uphill, by about half of its enthalpy's mean size, so a lack of growth, or etching, may be false even where they agree. This model missed our pass mark against published processes (70% of each outcome right, and temperatures within 50 K, better than guessing their median and 75% in order). So did an earlier version, whose cases guided its changes. It ran at its own doses, on flat faces, and is fitted to no case, but wasn't built blind to any. Growth counted, self-limited or not, at any temperature that the paper tried, unless one foreign solid stayed favoured. The figures are rev-vdW-DF2's. Its new cases are too few for a pass. Of 6 processes that grew the metal, it grew it in 3, but all of those are just old cases with one more dose. In 6 that grew an oxide or a nitride, it grew no metal, but nothing else either. For 7 precursors, its temperatures of decomposition were a mean 219 K from the published ones (42% of the absolute temperature; +162 K with its sign), or 120 K (23%; +40 K) if their carbon can become graphite, against 85 K for guessing their median. Many of the published ones are only upper bounds, and one is disputed. On the old cases, which are no test of the changes, it grew the metal in 19 of the 24 that did (RPBE in 4, and rev-vdW-DF2 in 2 if every adsorbate crowds every other), and wrongly in 3 of the 11 that didn't. It was off by 78 K (16%; +58 K) in 18 lowest reported temperatures of growth, against 47 K for guessing, and by 267 K (50%; +255 K) in 8 of decomposition, or 126 K (24%; +37 K) with graphite, against 86 K. Temperatures outside 50 to 650 °C count as those ends, and without graphite 9 of the 15 precursors didn't decompose below 650 °C. Most of the processes that grew the metal burn the ligands of Ru, Rh or Ir, and none confirms the model's growth from a chloride, or of a silicide or an aluminide. The model also missed our pass mark on published processes for Co, Cu, Ni, Pt, W and four nitrides, with no silicide or aluminide among them. They were listed beforehand, but the model was then changed after runs on closely related cycles, and a few weren't calculated. In rev-vdW-DF2 it grew the metal in 13 of 15 that did (7 if every adsorbate crowds every other, and 4 in RPBE), though two of those were only a Cu precursor's own decomposition. The count stayed at 13 until more of nitrogen's steps were added, which made it 14, but that came after these results had been seen, so the gain is no test. It grew the metal in just 2 of 12 more that had been set aside as poorer tests. It grew a conducting nitride in 2 of 10 that did, and only from 450 °C. Of 28 that gave an oxide, another nitride or nothing, it wrongly grew the conductor in 11 (4 with that crowding), and nothing in 14. With O₂ or O₃ as the only co-reactant, all 12 processes of Co, Cu, Ni and W really gave oxides, but it gave the metal in 7. It was off by a mean 122 K (23% of the absolute temperature; +89 K with its sign) in 11 lowest reported temperatures of growth, most of all on the nitrides, against 79 K for guessing their median. In 11 temperatures of decomposition, many only bounds and none on Cu or Ni, it was off by 264 K (51%; +264 K), or 135 K (26%; +84 K) with graphite, against 66 K. Those figures count as 650 °C the 2 that didn't grow below that, and the 7 that didn't decompose (1 with graphite)."], "members": [{"member": "NiSi(010)", "note": "No temperature can be given in optB88-vdW and RPBE. Any metal from the precursor by itself grows at this compound face's rates, though it would soon cover the face, so such growth may be false. As the precursor lands, a ligand already lets go of much of its hold on the metal, so its binding includes that, and its first barriers aren't those of the whole molecule. Whether a search finds such a form is partly chance, and can make similar precursors' binding differ by over 2 eV. The precursor's carbon has no sink in the model's main runs, so any that stays shuts the face, and limits the growth by assumption. A lack of deposition by the precursor alone, or a window's upper end, is therefore no sign that it's stable. In the other limit, if its carbon can also become graphite with no barrier, which may be too easy, the precursor alone still stops up to 650 °C in rev-vdW-DF2. Other residues, or fragments that don't reach bare C, can still shut the face, so that is no sign of stability either. Near or below the simulated amounts of Ni*, DFT's layers rebuild the face or react, so their saturation is unsure, and a real face may go on reacting.", "rev-vdW-DF2": 873.0, "r²SCAN+rVV10": 923.0}, {"member": "NiSi(111)", "note": "No temperature can be given in rev-vdW-DF2, r²SCAN+rVV10 and RPBE. Any metal from the precursor by itself grows at this compound face's rates, though it would soon cover the face, so such growth may be false. At 550 to 600 °C in optB88-vdW the deposit rises in step with the precursor's dose, though the precursor alone deposits almost nothing. That run has only the shared steps, and may crowd the precursor's own O, N or Si differently, so either result may be false. As the precursor lands, a ligand already lets go of much of its hold on the metal, so its binding includes that, and its first barriers aren't those of the whole molecule. Whether a search finds such a form is partly chance, and can make similar precursors' binding differ by over 2 eV. The precursor's carbon has no sink in the model's main runs, so any that stays shuts the face, and limits the growth by assumption. A lack of deposition by the precursor alone, or a window's upper end, is therefore no sign that it's stable. Only bare C atoms and chains become graphite, so any other fragments can jam the face, and delay that by over 100 K.", "optB88-vdW": 748.0}, {"member": "NiSi₂(111)", "note": "No temperature can be given in RPBE. With shared crowding, 773 K. Any metal from the precursor by itself grows at this compound face's rates, though it would soon cover the face, so such growth may be false. As the precursor lands, a ligand already lets go of much of its hold on the metal, so its binding includes that, and its first barriers aren't those of the whole molecule. Whether a search finds such a form is partly chance, and can make similar precursors' binding differ by over 2 eV. The precursor's carbon has no sink in the model's main runs, so any that stays shuts the face, and limits the growth by assumption. A lack of deposition by the precursor alone, or a window's upper end, is therefore no sign that it's stable. Only bare C atoms and chains become graphite, so any other fragments can jam the face, and delay that by over 100 K.", "r²SCAN+rVV10": 673.0}, {"member": "δ-Ni₂Si(100)", "note": "No temperature can be given in RPBE. Perhaps lower in optB88-vdW. With shared crowding, 323 K. Any metal from the precursor by itself grows at this compound face's rates, though it would soon cover the face, so such growth may be false. The precursor's carbon has no sink in the model's main runs, so any that stays shuts the face, and limits the growth by assumption. A lack of deposition by the precursor alone, or a window's upper end, is therefore no sign that it's stable. In the other limit, if its carbon can also become graphite with no barrier, which may be too easy, the precursor alone first goes on depositing at 200 °C in rev-vdW-DF2. Only bare C atoms and chains become graphite, so any other fragments can jam the face, and delay that by over 100 K.", "rev-vdW-DF2": 473.0, "r²SCAN+rVV10": 548.0, "optB88-vdW": 323.0}]}, {"quantity": "the lowest temperature at which one dose of the precursor by itself leaves a C atom a nm² in broken ligands, in K", "methods_and_checks": ["Our own mean-field simulations of thermal ALD on one face of the film, every 25 °C from 50 to 650 °C, with rate constants from plane-wave DFT: rev-vdW-DF2's structures and vibrations, and each functional's single points. Doses are 10 Pa of the precursor for 2 s and 100 Pa of each co-reactant for 10 s. optB88-vdW is close kin to rev-vdW-DF2, and RPBE has no dispersion, which can give a molecule a false barrier to landing. The model has only the film's own surface and buries free carbon only where a quantity says so, so it can miss the decomposition that ends a real window. It assumes that by-products never return, so that an uphill cycle can run, that a dose of Si or B limits itself, and that just one layer of a compound film can react in a cycle, and mixes freely. It also assumes that H and a co-reactant's own species don't crowd the precursor's, though in DFT's layers they do. Many windows rest on that, so a note gives rev-vdW-DF2's value with shared crowding where it differs. Each cycle has its own list of steps, whose choice can change a carbon-bearing precursor's growth hundreds of times, and decide whether there is any. A full layer can jam, since a step's products need their whole size in it, which can give a false lack of growth. Growth can be very sensitive to those sizes: making one residue 7% smaller cut one cycle's a hundredfold, and giving fragments that differ only in H their own sizes, in place of one, moved some onsets by over 200 K, in several functionals alike. Growth counts as the film's where it's near its composition, the precursor doesn't go on depositing with its residues, and no one foreign solid stays favoured, with over one atom a nm² of its foreign elements on the face, through all the doses (in unlimited growth, the precursor's) of the last cycle, or of most of the last ones where they swing. One usually is after some dose, so a real film may be impure. Growth doesn't count as self-limited where a longer dose of the precursor, or of a co-reactant with Al or Zn, was found to raise the deposit steeply, to several layers. All four functionals put every checked deposition from a halide, a carbonyl or RuO4 too far uphill, by about half of its enthalpy's mean size, so a lack of growth, or etching, may be false even where they agree. This model missed our pass mark against published processes (70% of each outcome right, and temperatures within 50 K, better than guessing their median and 75% in order). So did an earlier version, whose cases guided its changes. It ran at its own doses, on flat faces, and is fitted to no case, but wasn't built blind to any. Growth counted, self-limited or not, at any temperature that the paper tried, unless one foreign solid stayed favoured. The figures are rev-vdW-DF2's. Its new cases are too few for a pass. Of 6 processes that grew the metal, it grew it in 3, but all of those are just old cases with one more dose. In 6 that grew an oxide or a nitride, it grew no metal, but nothing else either. For 7 precursors, its temperatures of decomposition were a mean 219 K from the published ones (42% of the absolute temperature; +162 K with its sign), or 120 K (23%; +40 K) if their carbon can become graphite, against 85 K for guessing their median. Many of the published ones are only upper bounds, and one is disputed. On the old cases, which are no test of the changes, it grew the metal in 19 of the 24 that did (RPBE in 4, and rev-vdW-DF2 in 2 if every adsorbate crowds every other), and wrongly in 3 of the 11 that didn't. It was off by 78 K (16%; +58 K) in 18 lowest reported temperatures of growth, against 47 K for guessing, and by 267 K (50%; +255 K) in 8 of decomposition, or 126 K (24%; +37 K) with graphite, against 86 K. Temperatures outside 50 to 650 °C count as those ends, and without graphite 9 of the 15 precursors didn't decompose below 650 °C. Most of the processes that grew the metal burn the ligands of Ru, Rh or Ir, and none confirms the model's growth from a chloride, or of a silicide or an aluminide. The model also missed our pass mark on published processes for Co, Cu, Ni, Pt, W and four nitrides, with no silicide or aluminide among them. They were listed beforehand, but the model was then changed after runs on closely related cycles, and a few weren't calculated. In rev-vdW-DF2 it grew the metal in 13 of 15 that did (7 if every adsorbate crowds every other, and 4 in RPBE), though two of those were only a Cu precursor's own decomposition. The count stayed at 13 until more of nitrogen's steps were added, which made it 14, but that came after these results had been seen, so the gain is no test. It grew the metal in just 2 of 12 more that had been set aside as poorer tests. It grew a conducting nitride in 2 of 10 that did, and only from 450 °C. Of 28 that gave an oxide, another nitride or nothing, it wrongly grew the conductor in 11 (4 with that crowding), and nothing in 14. With O₂ or O₃ as the only co-reactant, all 12 processes of Co, Cu, Ni and W really gave oxides, but it gave the metal in 7. It was off by a mean 122 K (23% of the absolute temperature; +89 K with its sign) in 11 lowest reported temperatures of growth, most of all on the nitrides, against 79 K for guessing their median. In 11 temperatures of decomposition, many only bounds and none on Cu or Ni, it was off by 264 K (51%; +264 K), or 135 K (26%; +84 K) with graphite, against 66 K. Those figures count as 650 °C the 2 that didn't grow below that, and the 7 that didn't decompose (1 with graphite)."], "members": [{"member": "NiSi(010)", "note": "Perhaps lower in rev-vdW-DF2, r²SCAN+rVV10, optB88-vdW and RPBE. Any metal from the precursor by itself grows at this compound face's rates, though it would soon cover the face, so such growth may be false. As the precursor lands, a ligand already lets go of much of its hold on the metal, so its binding includes that, and its first barriers aren't those of the whole molecule. Whether a search finds such a form is partly chance, and can make similar precursors' binding differ by over 2 eV. The precursor's carbon has no sink in the model's main runs, so any that stays shuts the face, and limits the growth by assumption. A lack of deposition by the precursor alone, or a window's upper end, is therefore no sign that it's stable. In the other limit, if its carbon can also become graphite with no barrier, which may be too easy, the precursor alone still stops up to 650 °C in rev-vdW-DF2. Other residues, or fragments that don't reach bare C, can still shut the face, so that is no sign of stability either. Near or below the simulated amounts of Ni*, DFT's layers rebuild the face or react, so their saturation is unsure, and a real face may go on reacting.", "rev-vdW-DF2": 323.0, "r²SCAN+rVV10": 323.0, "optB88-vdW": 323.0, "RPBE": 323.0}, {"member": "NiSi(111)", "note": "None up to 923 K in RPBE. Perhaps lower in rev-vdW-DF2, r²SCAN+rVV10 and optB88-vdW. Any metal from the precursor by itself grows at this compound face's rates, though it would soon cover the face, so such growth may be false. At 550 to 600 °C in optB88-vdW the deposit rises in step with the precursor's dose, though the precursor alone deposits almost nothing. That run has only the shared steps, and may crowd the precursor's own O, N or Si differently, so either result may be false. As the precursor lands, a ligand already lets go of much of its hold on the metal, so its binding includes that, and its first barriers aren't those of the whole molecule. Whether a search finds such a form is partly chance, and can make similar precursors' binding differ by over 2 eV. The precursor's carbon has no sink in the model's main runs, so any that stays shuts the face, and limits the growth by assumption. A lack of deposition by the precursor alone, or a window's upper end, is therefore no sign that it's stable. Only bare C atoms and chains become graphite, so any other fragments can jam the face, and delay that by over 100 K.", "rev-vdW-DF2": 323.0, "r²SCAN+rVV10": 323.0, "optB88-vdW": 323.0}, {"member": "NiSi₂(111)", "note": "None up to 923 K in RPBE. Any metal from the precursor by itself grows at this compound face's rates, though it would soon cover the face, so such growth may be false. As the precursor lands, a ligand already lets go of much of its hold on the metal, so its binding includes that, and its first barriers aren't those of the whole molecule. Whether a search finds such a form is partly chance, and can make similar precursors' binding differ by over 2 eV. The precursor's carbon has no sink in the model's main runs, so any that stays shuts the face, and limits the growth by assumption. A lack of deposition by the precursor alone, or a window's upper end, is therefore no sign that it's stable. Only bare C atoms and chains become graphite, so any other fragments can jam the face, and delay that by over 100 K."}, {"member": "δ-Ni₂Si(100)", "note": "None up to 923 K in RPBE. Perhaps lower in rev-vdW-DF2, r²SCAN+rVV10 and optB88-vdW. Any metal from the precursor by itself grows at this compound face's rates, though it would soon cover the face, so such growth may be false. The precursor's carbon has no sink in the model's main runs, so any that stays shuts the face, and limits the growth by assumption. A lack of deposition by the precursor alone, or a window's upper end, is therefore no sign that it's stable. In the other limit, if its carbon can also become graphite with no barrier, which may be too easy, the precursor alone first goes on depositing at 200 °C in rev-vdW-DF2. Only bare C atoms and chains become graphite, so any other fragments can jam the face, and delay that by over 100 K.", "rev-vdW-DF2": 323.0, "r²SCAN+rVV10": 323.0, "optB88-vdW": 323.0}]}, {"quantity": "the lowest temperature at which the precursor by itself goes on depositing if its carbon can also become graphite with no barrier, in K", "methods_and_checks": ["Our own mean-field simulations of thermal ALD on one face of the film, every 25 °C from 50 to 650 °C, with rate constants from plane-wave DFT: rev-vdW-DF2's structures and vibrations, and each functional's single points. Doses are 10 Pa of the precursor for 2 s and 100 Pa of each co-reactant for 10 s. optB88-vdW is close kin to rev-vdW-DF2, and RPBE has no dispersion, which can give a molecule a false barrier to landing. The model has only the film's own surface and buries free carbon only where a quantity says so, so it can miss the decomposition that ends a real window. It assumes that by-products never return, so that an uphill cycle can run, that a dose of Si or B limits itself, and that just one layer of a compound film can react in a cycle, and mixes freely. It also assumes that H and a co-reactant's own species don't crowd the precursor's, though in DFT's layers they do. Many windows rest on that, so a note gives rev-vdW-DF2's value with shared crowding where it differs. Each cycle has its own list of steps, whose choice can change a carbon-bearing precursor's growth hundreds of times, and decide whether there is any. A full layer can jam, since a step's products need their whole size in it, which can give a false lack of growth. Growth can be very sensitive to those sizes: making one residue 7% smaller cut one cycle's a hundredfold, and giving fragments that differ only in H their own sizes, in place of one, moved some onsets by over 200 K, in several functionals alike. Growth counts as the film's where it's near its composition, the precursor doesn't go on depositing with its residues, and no one foreign solid stays favoured, with over one atom a nm² of its foreign elements on the face, through all the doses (in unlimited growth, the precursor's) of the last cycle, or of most of the last ones where they swing. One usually is after some dose, so a real film may be impure. Growth doesn't count as self-limited where a longer dose of the precursor, or of a co-reactant with Al or Zn, was found to raise the deposit steeply, to several layers. All four functionals put every checked deposition from a halide, a carbonyl or RuO4 too far uphill, by about half of its enthalpy's mean size, so a lack of growth, or etching, may be false even where they agree. This model missed our pass mark against published processes (70% of each outcome right, and temperatures within 50 K, better than guessing their median and 75% in order). So did an earlier version, whose cases guided its changes. It ran at its own doses, on flat faces, and is fitted to no case, but wasn't built blind to any. Growth counted, self-limited or not, at any temperature that the paper tried, unless one foreign solid stayed favoured. The figures are rev-vdW-DF2's. Its new cases are too few for a pass. Of 6 processes that grew the metal, it grew it in 3, but all of those are just old cases with one more dose. In 6 that grew an oxide or a nitride, it grew no metal, but nothing else either. For 7 precursors, its temperatures of decomposition were a mean 219 K from the published ones (42% of the absolute temperature; +162 K with its sign), or 120 K (23%; +40 K) if their carbon can become graphite, against 85 K for guessing their median. Many of the published ones are only upper bounds, and one is disputed. On the old cases, which are no test of the changes, it grew the metal in 19 of the 24 that did (RPBE in 4, and rev-vdW-DF2 in 2 if every adsorbate crowds every other), and wrongly in 3 of the 11 that didn't. It was off by 78 K (16%; +58 K) in 18 lowest reported temperatures of growth, against 47 K for guessing, and by 267 K (50%; +255 K) in 8 of decomposition, or 126 K (24%; +37 K) with graphite, against 86 K. Temperatures outside 50 to 650 °C count as those ends, and without graphite 9 of the 15 precursors didn't decompose below 650 °C. Most of the processes that grew the metal burn the ligands of Ru, Rh or Ir, and none confirms the model's growth from a chloride, or of a silicide or an aluminide. The model also missed our pass mark on published processes for Co, Cu, Ni, Pt, W and four nitrides, with no silicide or aluminide among them. They were listed beforehand, but the model was then changed after runs on closely related cycles, and a few weren't calculated. In rev-vdW-DF2 it grew the metal in 13 of 15 that did (7 if every adsorbate crowds every other, and 4 in RPBE), though two of those were only a Cu precursor's own decomposition. The count stayed at 13 until more of nitrogen's steps were added, which made it 14, but that came after these results had been seen, so the gain is no test. It grew the metal in just 2 of 12 more that had been set aside as poorer tests. It grew a conducting nitride in 2 of 10 that did, and only from 450 °C. Of 28 that gave an oxide, another nitride or nothing, it wrongly grew the conductor in 11 (4 with that crowding), and nothing in 14. With O₂ or O₃ as the only co-reactant, all 12 processes of Co, Cu, Ni and W really gave oxides, but it gave the metal in 7. It was off by a mean 122 K (23% of the absolute temperature; +89 K with its sign) in 11 lowest reported temperatures of growth, most of all on the nitrides, against 79 K for guessing their median. In 11 temperatures of decomposition, many only bounds and none on Cu or Ni, it was off by 264 K (51%; +264 K), or 135 K (26%; +84 K) with graphite, against 66 K. Those figures count as 650 °C the 2 that didn't grow below that, and the 7 that didn't decompose (1 with graphite)."], "members": [{"member": "NiSi(010)", "note": "No temperature can be given in rev-vdW-DF2, r²SCAN+rVV10, optB88-vdW and RPBE. Any metal from the precursor by itself grows at this compound face's rates, though it would soon cover the face, so such growth may be false. As the precursor lands, a ligand already lets go of much of its hold on the metal, so its binding includes that, and its first barriers aren't those of the whole molecule. Whether a search finds such a form is partly chance, and can make similar precursors' binding differ by over 2 eV. The precursor's carbon has no sink in the model's main runs, so any that stays shuts the face, and limits the growth by assumption. A lack of deposition by the precursor alone, or a window's upper end, is therefore no sign that it's stable. In the other limit, if its carbon can also become graphite with no barrier, which may be too easy, the precursor alone still stops up to 650 °C in rev-vdW-DF2. Other residues, or fragments that don't reach bare C, can still shut the face, so that is no sign of stability either. Near or below the simulated amounts of Ni*, DFT's layers rebuild the face or react, so their saturation is unsure, and a real face may go on reacting."}, {"member": "NiSi(111)", "note": "No temperature can be given in RPBE. Any metal from the precursor by itself grows at this compound face's rates, though it would soon cover the face, so such growth may be false. At 550 to 600 °C in optB88-vdW the deposit rises in step with the precursor's dose, though the precursor alone deposits almost nothing. That run has only the shared steps, and may crowd the precursor's own O, N or Si differently, so either result may be false. As the precursor lands, a ligand already lets go of much of its hold on the metal, so its binding includes that, and its first barriers aren't those of the whole molecule. Whether a search finds such a form is partly chance, and can make similar precursors' binding differ by over 2 eV. The precursor's carbon has no sink in the model's main runs, so any that stays shuts the face, and limits the growth by assumption. A lack of deposition by the precursor alone, or a window's upper end, is therefore no sign that it's stable. Only bare C atoms and chains become graphite, so any other fragments can jam the face, and delay that by over 100 K.", "r²SCAN+rVV10": 698.0, "optB88-vdW": 673.0}, {"member": "NiSi₂(111)", "note": "No temperature can be given in RPBE. With shared crowding, none. Any metal from the precursor by itself grows at this compound face's rates, though it would soon cover the face, so such growth may be false. As the precursor lands, a ligand already lets go of much of its hold on the metal, so its binding includes that, and its first barriers aren't those of the whole molecule. Whether a search finds such a form is partly chance, and can make similar precursors' binding differ by over 2 eV. The precursor's carbon has no sink in the model's main runs, so any that stays shuts the face, and limits the growth by assumption. A lack of deposition by the precursor alone, or a window's upper end, is therefore no sign that it's stable. Only bare C atoms and chains become graphite, so any other fragments can jam the face, and delay that by over 100 K.", "r²SCAN+rVV10": 673.0}, {"member": "δ-Ni₂Si(100)", "note": "No temperature can be given in RPBE. Perhaps lower in optB88-vdW. With shared crowding, 323 K. Any metal from the precursor by itself grows at this compound face's rates, though it would soon cover the face, so such growth may be false. The precursor's carbon has no sink in the model's main runs, so any that stays shuts the face, and limits the growth by assumption. A lack of deposition by the precursor alone, or a window's upper end, is therefore no sign that it's stable. In the other limit, if its carbon can also become graphite with no barrier, which may be too easy, the precursor alone first goes on depositing at 200 °C in rev-vdW-DF2. Only bare C atoms and chains become graphite, so any other fragments can jam the face, and delay that by over 100 K.", "rev-vdW-DF2": 473.0, "r²SCAN+rVV10": 548.0, "optB88-vdW": 323.0}]}, {"quantity": "the width of the film's window of self-limited growth up to 400 °C, in K (25 for each temperature in it)", "methods_and_checks": ["Our own mean-field simulations of thermal ALD on one face of the film, every 25 °C from 50 to 650 °C, with rate constants from plane-wave DFT: rev-vdW-DF2's structures and vibrations, and each functional's single points. Doses are 10 Pa of the precursor for 2 s and 100 Pa of each co-reactant for 10 s. optB88-vdW is close kin to rev-vdW-DF2, and RPBE has no dispersion, which can give a molecule a false barrier to landing. The model has only the film's own surface and buries free carbon only where a quantity says so, so it can miss the decomposition that ends a real window. It assumes that by-products never return, so that an uphill cycle can run, that a dose of Si or B limits itself, and that just one layer of a compound film can react in a cycle, and mixes freely. It also assumes that H and a co-reactant's own species don't crowd the precursor's, though in DFT's layers they do. Many windows rest on that, so a note gives rev-vdW-DF2's value with shared crowding where it differs. Each cycle has its own list of steps, whose choice can change a carbon-bearing precursor's growth hundreds of times, and decide whether there is any. A full layer can jam, since a step's products need their whole size in it, which can give a false lack of growth. Growth can be very sensitive to those sizes: making one residue 7% smaller cut one cycle's a hundredfold, and giving fragments that differ only in H their own sizes, in place of one, moved some onsets by over 200 K, in several functionals alike. Growth counts as the film's where it's near its composition, the precursor doesn't go on depositing with its residues, and no one foreign solid stays favoured, with over one atom a nm² of its foreign elements on the face, through all the doses (in unlimited growth, the precursor's) of the last cycle, or of most of the last ones where they swing. One usually is after some dose, so a real film may be impure. Growth doesn't count as self-limited where a longer dose of the precursor, or of a co-reactant with Al or Zn, was found to raise the deposit steeply, to several layers. All four functionals put every checked deposition from a halide, a carbonyl or RuO4 too far uphill, by about half of its enthalpy's mean size, so a lack of growth, or etching, may be false even where they agree. This model missed our pass mark against published processes (70% of each outcome right, and temperatures within 50 K, better than guessing their median and 75% in order). So did an earlier version, whose cases guided its changes. It ran at its own doses, on flat faces, and is fitted to no case, but wasn't built blind to any. Growth counted, self-limited or not, at any temperature that the paper tried, unless one foreign solid stayed favoured. The figures are rev-vdW-DF2's. Its new cases are too few for a pass. Of 6 processes that grew the metal, it grew it in 3, but all of those are just old cases with one more dose. In 6 that grew an oxide or a nitride, it grew no metal, but nothing else either. For 7 precursors, its temperatures of decomposition were a mean 219 K from the published ones (42% of the absolute temperature; +162 K with its sign), or 120 K (23%; +40 K) if their carbon can become graphite, against 85 K for guessing their median. Many of the published ones are only upper bounds, and one is disputed. On the old cases, which are no test of the changes, it grew the metal in 19 of the 24 that did (RPBE in 4, and rev-vdW-DF2 in 2 if every adsorbate crowds every other), and wrongly in 3 of the 11 that didn't. It was off by 78 K (16%; +58 K) in 18 lowest reported temperatures of growth, against 47 K for guessing, and by 267 K (50%; +255 K) in 8 of decomposition, or 126 K (24%; +37 K) with graphite, against 86 K. Temperatures outside 50 to 650 °C count as those ends, and without graphite 9 of the 15 precursors didn't decompose below 650 °C. Most of the processes that grew the metal burn the ligands of Ru, Rh or Ir, and none confirms the model's growth from a chloride, or of a silicide or an aluminide. The model also missed our pass mark on published processes for Co, Cu, Ni, Pt, W and four nitrides, with no silicide or aluminide among them. They were listed beforehand, but the model was then changed after runs on closely related cycles, and a few weren't calculated. In rev-vdW-DF2 it grew the metal in 13 of 15 that did (7 if every adsorbate crowds every other, and 4 in RPBE), though two of those were only a Cu precursor's own decomposition. The count stayed at 13 until more of nitrogen's steps were added, which made it 14, but that came after these results had been seen, so the gain is no test. It grew the metal in just 2 of 12 more that had been set aside as poorer tests. It grew a conducting nitride in 2 of 10 that did, and only from 450 °C. Of 28 that gave an oxide, another nitride or nothing, it wrongly grew the conductor in 11 (4 with that crowding), and nothing in 14. With O₂ or O₃ as the only co-reactant, all 12 processes of Co, Cu, Ni and W really gave oxides, but it gave the metal in 7. It was off by a mean 122 K (23% of the absolute temperature; +89 K with its sign) in 11 lowest reported temperatures of growth, most of all on the nitrides, against 79 K for guessing their median. In 11 temperatures of decomposition, many only bounds and none on Cu or Ni, it was off by 264 K (51%; +264 K), or 135 K (26%; +84 K) with graphite, against 66 K. Those figures count as 650 °C the 2 that didn't grow below that, and the 7 that didn't decompose (1 with graphite)."], "members": [{"member": "NiSi(010)", "note": "Any metal from the precursor by itself grows at this compound face's rates, though it would soon cover the face, so such growth may be false. As the precursor lands, a ligand already lets go of much of its hold on the metal, so its binding includes that, and its first barriers aren't those of the whole molecule. Whether a search finds such a form is partly chance, and can make similar precursors' binding differ by over 2 eV. The precursor's carbon has no sink in the model's main runs, so any that stays shuts the face, and limits the growth by assumption. A lack of deposition by the precursor alone, or a window's upper end, is therefore no sign that it's stable. In the other limit, if its carbon can also become graphite with no barrier, which may be too easy, the precursor alone still stops up to 650 °C in rev-vdW-DF2. Other residues, or fragments that don't reach bare C, can still shut the face, so that is no sign of stability either. At 250 to 275 °C in optB88-vdW the cycles don't settle, but swing, and their mean is given. Such swings need the model's uniform layer, and may not be real. Near or below the simulated amounts of Ni*, DFT's layers rebuild the face or react, so their saturation is unsure, and a real face may go on reacting.", "rev-vdW-DF2": 0.0, "r²SCAN+rVV10": 0.0, "optB88-vdW": 0.0, "RPBE": 0.0}, {"member": "NiSi(111)", "note": "Any metal from the precursor by itself grows at this compound face's rates, though it would soon cover the face, so such growth may be false. At 550 to 600 °C in optB88-vdW the deposit rises in step with the precursor's dose, though the precursor alone deposits almost nothing. That run has only the shared steps, and may crowd the precursor's own O, N or Si differently, so either result may be false. As the precursor lands, a ligand already lets go of much of its hold on the metal, so its binding includes that, and its first barriers aren't those of the whole molecule. Whether a search finds such a form is partly chance, and can make similar precursors' binding differ by over 2 eV. The precursor's carbon has no sink in the model's main runs, so any that stays shuts the face, and limits the growth by assumption. A lack of deposition by the precursor alone, or a window's upper end, is therefore no sign that it's stable. Only bare C atoms and chains become graphite, so any other fragments can jam the face, and delay that by over 100 K.", "rev-vdW-DF2": 0.0, "r²SCAN+rVV10": 0.0, "optB88-vdW": 0.0, "RPBE": 0.0}, {"member": "NiSi₂(111)", "note": "Any metal from the precursor by itself grows at this compound face's rates, though it would soon cover the face, so such growth may be false. As the precursor lands, a ligand already lets go of much of its hold on the metal, so its binding includes that, and its first barriers aren't those of the whole molecule. Whether a search finds such a form is partly chance, and can make similar precursors' binding differ by over 2 eV. The precursor's carbon has no sink in the model's main runs, so any that stays shuts the face, and limits the growth by assumption. A lack of deposition by the precursor alone, or a window's upper end, is therefore no sign that it's stable. Only bare C atoms and chains become graphite, so any other fragments can jam the face, and delay that by over 100 K. At 350 °C in r²SCAN+rVV10, where no growth is given, Ni starts to deposit within 200 more cycles, though perhaps not as the pure film. A functional was run so long at one temperature at most, so growth may start late at others too.", "rev-vdW-DF2": 0.0, "r²SCAN+rVV10": 0.0, "optB88-vdW": 0.0, "RPBE": 0.0}, {"member": "δ-Ni₂Si(100)", "note": "Any metal from the precursor by itself grows at this compound face's rates, though it would soon cover the face, so such growth may be false. The precursor's carbon has no sink in the model's main runs, so any that stays shuts the face, and limits the growth by assumption. A lack of deposition by the precursor alone, or a window's upper end, is therefore no sign that it's stable. In the other limit, if its carbon can also become graphite with no barrier, which may be too easy, the precursor alone first goes on depositing at 200 °C in rev-vdW-DF2. Only bare C atoms and chains become graphite, so any other fragments can jam the face, and delay that by over 100 K.", "rev-vdW-DF2": 0.0, "r²SCAN+rVV10": 0.0, "optB88-vdW": 0.0, "RPBE": 0.0}], "agreement": {"margin": 25.0, "all methods but RPBE": {"on_each_member's_sign": {"agree": 0, "disagree": 0, "too_close_to_tell": 4}, "on_each_pair's_order": {"agree": 0, "disagree": 0, "too_close_to_tell": 6}}, "all methods": {"on_each_member's_sign": {"agree": 0, "disagree": 0, "too_close_to_tell": 4}, "on_each_pair's_order": {"agree": 0, "disagree": 0, "too_close_to_tell": 6}}, "r²SCAN+rVV10 against rev-vdW-DF2": {"on_each_member's_sign": {"agree": 0, "disagree": 0, "too_close_to_tell": 4}, "on_each_pair's_order": {"agree": 0, "disagree": 0, "too_close_to_tell": 6}, "mean_difference": 0.0, "mean_absolute_difference_as_percent_of_the_mean_size": null, "mean_absolute_difference_in_changes_between_members_as_percent_of_their_mean_size": null}, "optB88-vdW against rev-vdW-DF2": {"on_each_member's_sign": {"agree": 0, "disagree": 0, "too_close_to_tell": 4}, "on_each_pair's_order": {"agree": 0, "disagree": 0, "too_close_to_tell": 6}, "mean_difference": 0.0, "mean_absolute_difference_as_percent_of_the_mean_size": null, "mean_absolute_difference_in_changes_between_members_as_percent_of_their_mean_size": null}, "RPBE against rev-vdW-DF2": {"on_each_member's_sign": {"agree": 0, "disagree": 0, "too_close_to_tell": 4}, "on_each_pair's_order": {"agree": 0, "disagree": 0, "too_close_to_tell": 6}, "mean_difference": 0.0, "mean_absolute_difference_as_percent_of_the_mean_size": null, "mean_absolute_difference_in_changes_between_members_as_percent_of_their_mean_size": null}}}]}